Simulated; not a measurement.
{"property": "nucleation of a metal on a surface: a small cluster, flat against heaped", "metal": "Nb", "atoms": 5, "substrate": "bare cubic TaN(100), distorted", "series": ["Nb clusters on bare cubic TaN(100), distorted, by the number of atoms", "Clusters of 5 atoms on bare cubic TaN(100), distorted, by the metal", "Clusters of 5 Nb atoms, by the substrate"], "slab": "The slab was cut from the bulk crystal, with 3 atomic layers. The lowest is held at the bulk's places. Its cell has 96 atoms. Real cubic TaN has vacancies. This perfect, thin slab distorts, which in r²SCAN+rVV10 lifts one top N in four and lowers the energy by about 0.17 eV for each top Ta. That pattern is this cell's, not a measured one, and another functional or an adsorbate can change it. ", "method": "Plane-wave PAW DFT, with a dipole correction, a 3×3 k-mesh and 0.15 eV of Gaussian smearing, from which the energies are extrapolated to none. PBEsol (cutoff 510 eV) chose the structures. r²SCAN+rVV10 (510 eV) and RPBE (510 eV) relaxed those again wherever they give a value, with no wider search. All are on r²SCAN+rVV10's lattice. In the DFT code each final energy had a search for lower electronic states with collinear spins, which doesn't try every magnetic order. There is no spin–orbit, zero-point or thermal term, and no vibrations were calculated. The free atom is in each method's lowest state, which needn't be the real atom's.", "search": "The learned potentials PET-MAD-S v1.6.0 and PET-OMat-S v1.0.0 (with D3) and a third one relaxed 470 random, grown and altered starts, and any that split or came within 4.3 Å of its periodic image was dropped. PBEsol at 450 eV on a 2×2 k-mesh shifted off Γ began to relax 27 of their low structures, and went on with 6, of which 4 had the full settings. A potential also chose some of the relaxations' steps, but every structure here ends on DFT's own forces (at most 0.06 eV/Å, or 0.08 in the other relaxed methods).", "definitions": "A cluster is heaped if an atom sits on top of others, or stands over 1.2 Å above one and clearly further from the slab, so an upright one counts. Any other is called flat, and can be tilted, puckered or even three-dimensional. Either may be a saddle. One under which a bond of the slab has parted counts apart, as reacted. Reactions, alloying and defects weren't searched for. But for their difference, the energies are of the lower of flat and heaped, and a positive binding is a gain.", "known_errors": "This method missed our own marks against measurements. In r²SCAN+rVV10, dimers' binding on metals had a median error of 47% (0.09 eV; always guessing the measured median gives 34%), too strong in 6 of 14, with the right sign in 10 of 11 changes over 0.1 eV. Lone atoms' binding, nearly all on metals, had a median error of 26% (0.53 eV; always guessing the measured median gives 15%), too strong in 21 of 26, with the right sign in 48 of 62 changes over 0.1 eV. Whether the flat cluster of six is the lower gave the observed wetting in 50 of 59 pairs, and wrongly said 'wets' in 9 and 'does not wet' in 0, while guessing that metals alone are wetted gets 50. No nitride, silica or passivated face was among these. A search of twice the effort from another seed, on 25 random pairs of this sort, ended over 0.1 eV lower for 8 of 129 structures and as much higher for 1 (by at most 1.2 eV, or 11% of that one's binding against free atoms). It found 6 forms that the first hadn't, and missed 3. With a denser mesh (and a metal one layer thicker) or a wider sheet, the binding per atom of 12 clusters of four against free atoms moved by at most 0.09 eV (2%). Heaped less flat moved by at most 0.11 eV (10% of its mean size), but for one case whose new search missed the lowest heap, by 2.0 eV.", "doubts": ["Some of these results are doubtful; see the notes after them."], "energies_eV": {"heaped less flat, for the whole cluster (positive if flat is lower)": {"PBEsol": 0.43, "r²SCAN+rVV10": 0.44, "RPBE": 0.2}, "binding per atom, against lone adatoms": {"PBEsol": 1.58, "r²SCAN+rVV10": 1.52, "RPBE": 1.47}, "binding of the last atom, against a lone adatom": {"PBEsol": 1.47, "r²SCAN+rVV10": 1.49, "RPBE": 1.4}, "energy per atom over the bulk metal": {"PBEsol": 1.14, "r²SCAN+rVV10": 1.13, "RPBE": 1.19}, "binding per atom, against free atoms": {"PBEsol": 6.56, "r²SCAN+rVV10": 5.63, "RPBE": 5.2}, "binding against two clusters, of 3 and 2 atoms": {"PBEsol": 2.24, "r²SCAN+rVV10": 2.51, "RPBE": 2.24}}, "agreement_on_the_sign": {"heaped less flat, for the whole cluster (positive if flat is lower)": "all 3 methods agree", "binding per atom, against lone adatoms": "all 3 methods agree"}, "reacted_over_the_lowest_intact_in_PBEsol_eV": -0.48, "structures_in_PBEsol": {"surface_cell_ang": [[12.41, 0.0], [0.0, 12.41]], "flat": {"shape": "planar", "raised_atoms": 0, "distances_between_neighbours_ang": [2.58, 2.65, 2.65, 2.68, 2.84, 3.34], "each_atom's_nearest_in_the_slab_ang": ["N 2.03", "N 2.03", "N 2.10", "N 2.10", "N 2.02"], "heights_over_the_clean_slab's_highest_atom_but_H_ang": [1.62, 1.65, 1.76, 1.73, 1.64], "largest_move_of_a_slab_atom_but_H_ang": 0.38, "bader_charge_e": 1.39, "atoms'_Hirshfeld_moments_muB": [0.0, 0.0, 0.0, 0.0, 0.0], "moment_of_the_cell_muB": 0.0, "work_function_eV": 3.46, "binding_within_the_cluster_lifted_off_and_frozen_eV": 14.74, "binding_of_that_frozen_cluster_to_the_slab_eV": 18.06, "distance_to_its_periodic_image_ang": 6.9, "atoms_from_its_middle_ang": ["Nb -1.16 -0.73 -0.06", "Nb 1.70 2.34 -0.03", "Nb 1.45 -0.30 0.08", "Nb -0.87 2.10 0.05", "Nb -1.12 -3.41 -0.04"], "nearest_slab_atoms_ang": ["N -1.31 -3.73 -2.03", "N -1.24 -0.70 -2.08", "N 1.89 2.45 -2.05", "N -1.31 2.45 -1.97", "N 1.89 -0.67 -1.94", "Ta 0.47 -2.35 -1.88", "Ta 0.27 0.88 -2.03", "Ta -2.97 -2.19 -1.96", "Ta 0.26 4.08 -1.92", "Ta 3.52 0.83 -1.98", "Ta -2.94 0.85 -2.00", "Ta 0.35 -5.29 -2.00", "Ta 3.49 4.07 -2.05", "Ta -2.87 -5.40 -2.02"]}, "heaped": {"shape": "three-dimensional", "raised_atoms": 1, "distances_between_neighbours_ang": [2.51, 2.51, 2.52, 2.52, 3.02, 3.04, 3.04, 3.05], "each_atom's_nearest_in_the_slab_ang": ["N 2.06", "Ta 3.16", "N 2.06", "N 2.06", "N 2.06"], "heights_over_the_clean_slab's_highest_atom_but_H_ang": [1.69, 2.98, 1.67, 1.68, 1.69], "largest_move_of_a_slab_atom_but_H_ang": 0.39, "bader_charge_e": 1.28, "atoms'_Hirshfeld_moments_muB": [0.0, 0.0, 0.0, 0.0, 0.0], "moment_of_the_cell_muB": 0.0, "work_function_eV": 3.51, "binding_within_the_cluster_lifted_off_and_frozen_eV": 17.1, "binding_of_that_frozen_cluster_to_the_slab_eV": 15.27, "distance_to_its_periodic_image_ang": 9.4, "atoms_from_its_middle_ang": ["Nb 1.51 -1.52 -0.25", "Nb 0.00 0.02 1.04", "Nb -1.52 1.51 -0.27", "Nb 1.53 1.51 -0.27", "Nb -1.51 -1.52 -0.25"], "nearest_slab_atoms_ang": ["N -1.61 1.56 -2.33", "N 1.52 -1.55 -2.31", "N -1.53 -1.56 -2.31", "N 1.60 1.54 -2.33", "Ta -0.01 0.02 -2.12", "Ta 0.02 3.18 -2.18", "Ta -3.24 -0.06 -2.23", "Ta 3.23 -0.06 -2.23", "Ta 3.15 -3.08 -2.26", "Ta 0.01 -3.26 -2.24", "Ta -3.18 -3.07 -2.26", "Ta 3.15 3.18 -2.29", "Ta -3.19 3.18 -2.29"]}, "reacted": {"shape": "planar", "distances_between_neighbours_ang": [2.53, 2.59, 2.63, 2.69, 2.8, 3.06], "each_atom's_nearest_in_the_slab_ang": ["N 2.11", "N 2.06", "N 2.01", "N 1.87", "N 2.04"], "heights_over_the_clean_slab's_highest_atom_but_H_ang": [1.76, 1.67, 2.04, 1.61, 1.68], "slab_bonds_parted": {"N–Ta": 5}, "largest_move_of_a_slab_atom_but_H_ang": 1.78, "bader_charge_e": 1.63, "atoms'_Hirshfeld_moments_muB": [0.0, 0.0, 0.0, 0.0, 0.0], "moment_of_the_cell_muB": 0.0, "work_function_eV": 3.51, "distance_to_its_periodic_image_ang": 7.0, "atoms_from_its_middle_ang": ["Nb 1.34 0.20 0.00", "Nb -1.20 0.69 -0.08", "Nb -0.82 -1.95 0.29", "Nb -0.96 3.48 -0.14", "Nb 1.64 -2.42 -0.07"], "nearest_slab_atoms_ang": ["N -2.77 3.70 -0.58", "N -2.04 -3.13 -0.79", "N 1.64 -2.63 -2.10", "N -1.54 0.48 -2.10", "N 1.77 0.53 -2.04", "Ta 0.23 2.13 -2.12", "Ta 0.14 -0.97 -2.17", "Ta 0.10 5.23 -2.11", "Ta -0.24 -3.87 -1.84", "Ta -2.77 -1.36 -1.85", "Ta 3.37 -1.03 -2.05", "Ta -3.03 2.15 -1.94", "Ta 3.27 -4.21 -2.12", "Ta -3.01 5.08 -2.04", "N 1.74 3.64 -1.97"]}}, "lone_adatom": {"binding_against_the_free_atom_eV": {"PBEsol": 4.98, "r²SCAN+rVV10": 4.11, "RPBE": 3.73}, "in_PBEsol": {"each_atom's_nearest_in_the_slab_ang": ["N 1.97"], "heights_over_the_clean_slab's_highest_atom_but_H_ang": [1.52], "largest_move_of_a_slab_atom_but_H_ang": 0.25, "bader_charge_e": 0.3, "atoms'_Hirshfeld_moments_muB": [0.0], "moment_of_the_cell_muB": 0.0, "work_function_eV": 3.21}}, "free_atom's_unpaired_electrons": {"PBEsol": 5.0, "r²SCAN+rVV10": 5.0, "RPBE": 5.0}, "bulk_metal_cohesive_energy_eV": {"PBEsol": 7.7, "r²SCAN+rVV10": 6.76, "RPBE": 6.39}, "clean_slab_in_PBEsol": {"work_function_eV": 3.39}, "other_runs": "Those of the lone adatom, the clean slab and the other references are in this pair's record of two atoms, and each smaller cluster's in its own.", "notes_on_the_results": {"doubts": ["With 1, 3, 4 and 5 Nb a reacted structure lies lower in PBEsol, so the intact ones that the energies use are only metastable.", "The program questioned the state or energy of the free atom in PBEsol (fractionally_occupied_shell).", "The clean slab is magnetic in r²SCAN+rVV10, which may be an artefact, and the energies there include whatever of that magnetism the metal quenches."]}, "run_times": ["relaxations with a learned potential, and not DFT, 5 runs (101 atoms): 1 to 29 s each on one shared H100.", "search for a cluster's structures on the learned potential PET-MAD-S v1.6.0 (101 atoms): 593 s on 8 vCPUs (AMD EPYC).", "search for a cluster's structures on the learned potential PET-OMat-S v1.0.0 (101 atoms): 416 s on 8 vCPUs (Intel Xeon).", "PBEsol points of a first look at a cluster, in the DFT code, 11 runs (101 atoms): 139 to 952 s each on 8 vCPUs (AMD EPYC, AMD EPYC 9755, Intel Xeon).", "PBEsol points of a first look at a cluster (first steps chosen on PET-MAD-S v1.6.0, corrected to them), in the DFT code, 7 runs (101 atoms): 191 to 587 s each on 8 vCPUs (AMD EPYC 9755, Intel Xeon).", "PBEsol points of a first look at a cluster (first steps chosen on PET-OMat-S v1.0.0, corrected to them), in the DFT code, 9 runs (101 atoms): 167 to 782 s each on 8 vCPUs (AMD EPYC, AMD EPYC 9755, Intel Xeon).", "PBEsol points that relax a cluster (first steps chosen on PET-MAD-S v1.6.0, corrected to them), in the DFT code, 4 runs (101 atoms): 222 to 441 s each on 8 vCPUs (AMD EPYC).", "PBEsol points that relax a cluster (first steps chosen on PET-OMat-S v1.0.0, corrected to them), in the DFT code (101 atoms): 175 s on 8 vCPUs (AMD EPYC).", "PBEsol points that relax a cluster, with the search for lower states (first steps chosen on PET-MAD-S v1.6.0, corrected to them), in the DFT code, 3 runs (101 atoms): 535 to 1,177 s each on 32 vCPUs (AMD EPYC, Intel Xeon).", "PBEsol points that relax a cluster, with the search for lower states, in the DFT code (101 atoms): 498 s on 32 vCPUs (AMD EPYC).", "r²SCAN+rVV10 points that relax a cluster, with the search for lower states (first steps chosen on PET-MAD-S v1.6.0, corrected to them), in the DFT code (101 atoms): 9,801 s on 32 vCPUs (AMD EPYC).", "RPBE points that relax a cluster, with the search for lower states (first steps chosen on PET-MAD-S v1.6.0, corrected to them), in the DFT code (101 atoms): 1,719 s on 32 vCPUs (AMD EPYC).", "PBEsol single points of a cluster lifted off its slab, with the search for lower states, in the DFT code, 2 runs (5 atoms): 82 to 169 s each on 8 vCPUs (Intel Xeon).", "r²SCAN+rVV10 points that relax a cluster, with the search for lower states, in the DFT code (101 atoms): 4,622 s on 32 vCPUs (AMD EPYC).", "RPBE points that relax a cluster, with the search for lower states, in the DFT code (101 atoms): 2,146 s on 32 vCPUs (Intel Xeon)."]}